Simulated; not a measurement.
{"series": "Thermal ALD from NiCl2 and SiH3Cl", "what_changes": "the film or its face", "about": "These values are gathered from the members' own records, and the series may have further members that aren't given here. A pair of members is compared in the methods that have both. The methods disagree on it if two put it in opposite orders, each by more than any stated margin, and it's otherwise too close to tell if one is within that margin. Signs are counted likewise. A percentage is null where the mean size is within the margin. Agreement between methods doesn't show that they're right.", "quantities": [{"quantity": "the lowest temperature at which the film grows, limited or not, in K", "methods_and_checks": ["Our own mean-field simulations of thermal ALD on one face of the film, every 25 °C from 50 to 650 °C, with rate constants from plane-wave DFT: rev-vdW-DF2's structures and vibrations, and each functional's single points. The model has only the film's own surface and buries free carbon only where a quantity says so, so it can miss the decomposition that ends a real window. It assumes that by-products never return, so that an uphill cycle can run, that a dose of Si or B limits itself, and that just one layer of a compound film can react in a cycle, and mixes freely. It also assumes that H and a co-reactant's own species don't crowd the precursor's, though in DFT's layers they do. Many windows rest on that, so a note gives rev-vdW-DF2's value with shared crowding where it differs. Each cycle has its own list of steps, whose choice can change a carbon-bearing precursor's growth hundreds of times, and decide whether there is any. A full layer can jam, since a step's products need their whole size in it, which can give a false lack of growth. Growth can be very sensitive to those sizes: making one residue 7% smaller cut one cycle's a hundredfold, and giving fragments that differ only in H their own sizes, in place of one, moved some onsets by over 200 K, in several functionals alike. Growth counts as the film's where it's near its composition, the precursor doesn't go on depositing with its residues, and no one foreign solid stays favoured, with over one atom a nm² of its foreign elements on the face, through all the doses (in unlimited growth, the precursor's) of the last cycle, or of most of the last ones where they swing. One usually is after some dose, so a real film may be impure. Growth doesn't count as self-limited where a longer dose of the precursor, or of a co-reactant with Al or Zn, was found to raise the deposit steeply, to several layers. All four functionals put every checked deposition from a halide, a carbonyl or RuO4 too far uphill, by about half of its enthalpy's mean size, so a lack of growth, or etching, may be false even where they agree. This model missed our pass mark against published processes (70% of each outcome right, and temperatures within 50 K, better than guessing their median and 75% in order). So did an earlier version, whose cases guided its changes. It ran at its own doses, on flat faces, and is fitted to no case, but wasn't built blind to any. Growth counted, self-limited or not, at any temperature that the paper tried, unless one foreign solid stayed favoured. The figures are rev-vdW-DF2's. Its new cases are too few for a pass. Of 6 processes that grew the metal, it grew it in 3, but all of those are just old cases with one more dose. In 6 that grew an oxide or a nitride, it grew no metal, but nothing else either. For 7 precursors, its temperatures of decomposition were a mean 219 K from the published ones (42% of the absolute temperature; +162 K with its sign), or 120 K (23%; +40 K) if their carbon can become graphite, against 85 K for guessing their median. Many of the published ones are only upper bounds, and one is disputed. On the old cases, which are no test of the changes, it grew the metal in 19 of the 24 that did (RPBE in 4, and rev-vdW-DF2 in 2 if every adsorbate crowds every other), and wrongly in 3 of the 11 that didn't. It was off by 78 K (16%; +58 K) in 18 lowest reported temperatures of growth, against 47 K for guessing, and by 267 K (50%; +255 K) in 8 of decomposition, or 126 K (24%; +37 K) with graphite, against 86 K. Temperatures outside 50 to 650 °C count as those ends, and without graphite 9 of the 15 precursors didn't decompose below 650 °C. Most of the processes that grew the metal burn the ligands of Ru, Rh or Ir, and none confirms the model's growth from a chloride, or of a silicide or an aluminide. The model also missed our pass mark on published processes for Co, Cu, Ni, Pt, W and four nitrides, with no silicide or aluminide among them. They were listed beforehand, but the model was then changed after runs on closely related cycles, and a few weren't calculated. In rev-vdW-DF2 it grew the metal in 13 of 15 that did (7 if every adsorbate crowds every other, and 4 in RPBE), though two of those were only a Cu precursor's own decomposition. The count stayed at 13 until more of nitrogen's steps were added, which made it 14, but that came after these results had been seen, so the gain is no test. It grew the metal in just 2 of 12 more that had been set aside as poorer tests. It grew a conducting nitride in 2 of 10 that did, and only from 450 °C. Of 28 that gave an oxide, another nitride or nothing, it wrongly grew the conductor in 11 (4 with that crowding), and nothing in 14. With O₂ or O₃ as the only co-reactant, all 12 processes of Co, Cu, Ni and W really gave oxides, but it gave the metal in 7. It was off by a mean 122 K (23% of the absolute temperature; +89 K with its sign) in 11 lowest reported temperatures of growth, most of all on the nitrides, against 79 K for guessing their median. In 11 temperatures of decomposition, many only bounds and none on Cu or Ni, it was off by 264 K (51%; +264 K), or 135 K (26%; +84 K) with graphite, against 66 K. Those figures count as 650 °C the 2 that didn't grow below that, and the 7 that didn't decompose (1 with graphite)."], "members": [{"member": "NiSi(010)", "note": "None up to 923 K in rev-vdW-DF2, r²SCAN+rVV10 and optB88-vdW. At 175 and 275 °C in RPBE the deposit's ratio of Si to Ni is over an eighth off 1, so some or all of it is another silicide or the metal, though it counts as NiSi. For this halide the functionals may err downhill. rev-vdW-DF2's enthalpy of NiCl2(g) → Ni(s) + Cl2(g) at 25 °C is 0.29 eV, 63% under CCSD(T)'s 0.78 (which uses the metal's measured sublimation), and optB88-vdW's is near it. So their growth, above all by the precursor alone, may be false or begin too cold. Any metal from the precursor by itself grows at this compound face's rates, though it would soon cover the face, so such growth may be false. In rev-vdW-DF2 NiCl2's dose is over 10,000 times its vapour pressure at 50 to 275 °C, so it would probably just condense there. The model doesn't let it, so any growth there may be false. In rev-vdW-DF2 at 50 to 400 °C a dose converts or removes nearly all of the main solid in the one layer within reach, so with a deeper reach it might go on. Near or below the simulated amounts of Ni*, DFT's layers rebuild the face or react, so their saturation is unsure, and a real face may go on reacting.", "RPBE": 448.0}, {"member": "NiSi(111)", "note": "None up to 923 K in RPBE. With shared crowding, none. At 275 °C rev-vdW-DF2 favours solid NiCl2 after NiCl2, by 0.15 eV an atom. The model keeps such atoms on top, for another dose to remove, so a real film may be less pure, or that solid. At 375 to 550 °C in rev-vdW-DF2; 325 and 400 °C in r²SCAN+rVV10; 275 and 375 to 475 °C in optB88-vdW the deposit's ratio of Si to Ni is over an eighth off 1, so some or all of it is another silicide or the metal, though it counts as NiSi. For this halide the functionals may err downhill. rev-vdW-DF2's enthalpy of NiCl2(g) → Ni(s) + Cl2(g) at 25 °C is 0.29 eV, 63% under CCSD(T)'s 0.78 (which uses the metal's measured sublimation), and optB88-vdW's is near it. So their growth, above all by the precursor alone, may be false or begin too cold. Any metal from the precursor by itself grows at this compound face's rates, though it would soon cover the face, so such growth may be false. In rev-vdW-DF2 NiCl2's dose is over 10,000 times its vapour pressure at 50 to 275 °C, so it would probably just condense there. The model doesn't let it, so any growth there may be false. Growth counts as self-limited at 250 to 275 °C in rev-vdW-DF2, though it's unlimited at a lower temperature. Only thresholds tell the two apart, so it may still rise in step with the dose. In rev-vdW-DF2 at 250 to 400 °C a dose converts or removes nearly all of the main solid in the one layer within reach, so with a deeper reach it might go on.", "r²SCAN+rVV10": 598.0}, {"member": "NiSi₂(111)", "note": "None up to 923 K in RPBE. With shared crowding, none. At 300 °C rev-vdW-DF2 favours solid NiCl2 after NiCl2, by 0.07 eV an atom. The model keeps such atoms on top, for another dose to remove, so a real film may be less pure, or that solid. For this halide the functionals may err downhill. rev-vdW-DF2's enthalpy of NiCl2(g) → Ni(s) + Cl2(g) at 25 °C is 0.29 eV, 63% under CCSD(T)'s 0.78 (which uses the metal's measured sublimation), and optB88-vdW's is near it. So their growth, above all by the precursor alone, may be false or begin too cold. Any metal from the precursor by itself grows at this compound face's rates, though it would soon cover the face, so such growth may be false. In rev-vdW-DF2 NiCl2's dose is over 10,000 times its vapour pressure at 50 to 275 °C, so it would probably just condense there. The model doesn't let it, so any growth there may be false. In rev-vdW-DF2 at 200 to 400 °C a dose converts or removes nearly all of the main solid in the one layer within reach, so with a deeper reach it might go on. Near or below the simulated amounts of Ni* and Cl*, DFT's layers rebuild the face or react, so their saturation is unsure, and a real face may go on reacting.", "rev-vdW-DF2": 523.0, "r²SCAN+rVV10": 598.0}, {"member": "δ-Ni₂Si(100)", "note": "None up to 923 K in rev-vdW-DF2, r²SCAN+rVV10, optB88-vdW and RPBE. With shared crowding, 348 K. For this halide the functionals may err downhill. rev-vdW-DF2's enthalpy of NiCl2(g) → Ni(s) + Cl2(g) at 25 °C is 0.29 eV, 63% under CCSD(T)'s 0.78 (which uses the metal's measured sublimation), and optB88-vdW's is near it. So their growth, above all by the precursor alone, may be false or begin too cold. Any metal from the precursor by itself grows at this compound face's rates, though it would soon cover the face, so such growth may be false. In rev-vdW-DF2 NiCl2's dose is over 10,000 times its vapour pressure at 50 to 275 °C, so it would probably just condense there. The model doesn't let it, so any growth there may be false. Growth counts as self-limited at 450 to 650 °C in RPBE, though it's unlimited at a lower temperature. Only thresholds tell the two apart, so it may still rise in step with the dose. In rev-vdW-DF2 at 50 to 400 °C a dose converts or removes nearly all of the main solid in the one layer within reach, so with a deeper reach it might go on. Near or below the simulated amounts of Si*, DFT's layers rebuild the face or react, so their saturation is unsure, and a real face may go on reacting."}]}, {"quantity": "the lowest temperature at which the precursor by itself goes on depositing its metal, or a carbide, nitride, oxide or phosphide of it, in K", "methods_and_checks": ["Our own mean-field simulations of thermal ALD on one face of the film, every 25 °C from 50 to 650 °C, with rate constants from plane-wave DFT: rev-vdW-DF2's structures and vibrations, and each functional's single points. The model has only the film's own surface and buries free carbon only where a quantity says so, so it can miss the decomposition that ends a real window. It assumes that by-products never return, so that an uphill cycle can run, that a dose of Si or B limits itself, and that just one layer of a compound film can react in a cycle, and mixes freely. It also assumes that H and a co-reactant's own species don't crowd the precursor's, though in DFT's layers they do. Many windows rest on that, so a note gives rev-vdW-DF2's value with shared crowding where it differs. Each cycle has its own list of steps, whose choice can change a carbon-bearing precursor's growth hundreds of times, and decide whether there is any. A full layer can jam, since a step's products need their whole size in it, which can give a false lack of growth. Growth can be very sensitive to those sizes: making one residue 7% smaller cut one cycle's a hundredfold, and giving fragments that differ only in H their own sizes, in place of one, moved some onsets by over 200 K, in several functionals alike. Growth counts as the film's where it's near its composition, the precursor doesn't go on depositing with its residues, and no one foreign solid stays favoured, with over one atom a nm² of its foreign elements on the face, through all the doses (in unlimited growth, the precursor's) of the last cycle, or of most of the last ones where they swing. One usually is after some dose, so a real film may be impure. Growth doesn't count as self-limited where a longer dose of the precursor, or of a co-reactant with Al or Zn, was found to raise the deposit steeply, to several layers. All four functionals put every checked deposition from a halide, a carbonyl or RuO4 too far uphill, by about half of its enthalpy's mean size, so a lack of growth, or etching, may be false even where they agree. This model missed our pass mark against published processes (70% of each outcome right, and temperatures within 50 K, better than guessing their median and 75% in order). So did an earlier version, whose cases guided its changes. It ran at its own doses, on flat faces, and is fitted to no case, but wasn't built blind to any. Growth counted, self-limited or not, at any temperature that the paper tried, unless one foreign solid stayed favoured. The figures are rev-vdW-DF2's. Its new cases are too few for a pass. Of 6 processes that grew the metal, it grew it in 3, but all of those are just old cases with one more dose. In 6 that grew an oxide or a nitride, it grew no metal, but nothing else either. For 7 precursors, its temperatures of decomposition were a mean 219 K from the published ones (42% of the absolute temperature; +162 K with its sign), or 120 K (23%; +40 K) if their carbon can become graphite, against 85 K for guessing their median. Many of the published ones are only upper bounds, and one is disputed. On the old cases, which are no test of the changes, it grew the metal in 19 of the 24 that did (RPBE in 4, and rev-vdW-DF2 in 2 if every adsorbate crowds every other), and wrongly in 3 of the 11 that didn't. It was off by 78 K (16%; +58 K) in 18 lowest reported temperatures of growth, against 47 K for guessing, and by 267 K (50%; +255 K) in 8 of decomposition, or 126 K (24%; +37 K) with graphite, against 86 K. Temperatures outside 50 to 650 °C count as those ends, and without graphite 9 of the 15 precursors didn't decompose below 650 °C. Most of the processes that grew the metal burn the ligands of Ru, Rh or Ir, and none confirms the model's growth from a chloride, or of a silicide or an aluminide. The model also missed our pass mark on published processes for Co, Cu, Ni, Pt, W and four nitrides, with no silicide or aluminide among them. They were listed beforehand, but the model was then changed after runs on closely related cycles, and a few weren't calculated. In rev-vdW-DF2 it grew the metal in 13 of 15 that did (7 if every adsorbate crowds every other, and 4 in RPBE), though two of those were only a Cu precursor's own decomposition. The count stayed at 13 until more of nitrogen's steps were added, which made it 14, but that came after these results had been seen, so the gain is no test. It grew the metal in just 2 of 12 more that had been set aside as poorer tests. It grew a conducting nitride in 2 of 10 that did, and only from 450 °C. Of 28 that gave an oxide, another nitride or nothing, it wrongly grew the conductor in 11 (4 with that crowding), and nothing in 14. With O₂ or O₃ as the only co-reactant, all 12 processes of Co, Cu, Ni and W really gave oxides, but it gave the metal in 7. It was off by a mean 122 K (23% of the absolute temperature; +89 K with its sign) in 11 lowest reported temperatures of growth, most of all on the nitrides, against 79 K for guessing their median. In 11 temperatures of decomposition, many only bounds and none on Cu or Ni, it was off by 264 K (51%; +264 K), or 135 K (26%; +84 K) with graphite, against 66 K. Those figures count as 650 °C the 2 that didn't grow below that, and the 7 that didn't decompose (1 with graphite)."], "members": [{"member": "NiSi(010)", "note": "For this halide the functionals may err downhill. rev-vdW-DF2's enthalpy of NiCl2(g) → Ni(s) + Cl2(g) at 25 °C is 0.29 eV, 63% under CCSD(T)'s 0.78 (which uses the metal's measured sublimation), and optB88-vdW's is near it. So their growth, above all by the precursor alone, may be false or begin too cold. Any metal from the precursor by itself grows at this compound face's rates, though it would soon cover the face, so such growth may be false. In rev-vdW-DF2 NiCl2's dose is over 10,000 times its vapour pressure at 50 to 275 °C, so it would probably just condense there. The model doesn't let it, so any growth there may be false. Near or below the simulated amounts of Ni*, DFT's layers rebuild the face or react, so their saturation is unsure, and a real face may go on reacting.", "rev-vdW-DF2": 448.0, "r²SCAN+rVV10": 923.0, "optB88-vdW": 498.0, "RPBE": 898.0}, {"member": "NiSi(111)", "note": "For this halide the functionals may err downhill. rev-vdW-DF2's enthalpy of NiCl2(g) → Ni(s) + Cl2(g) at 25 °C is 0.29 eV, 63% under CCSD(T)'s 0.78 (which uses the metal's measured sublimation), and optB88-vdW's is near it. So their growth, above all by the precursor alone, may be false or begin too cold. Any metal from the precursor by itself grows at this compound face's rates, though it would soon cover the face, so such growth may be false. In rev-vdW-DF2 NiCl2's dose is over 10,000 times its vapour pressure at 50 to 275 °C, so it would probably just condense there. The model doesn't let it, so any growth there may be false.", "rev-vdW-DF2": 473.0, "r²SCAN+rVV10": 923.0, "optB88-vdW": 498.0, "RPBE": 923.0}, {"member": "NiSi₂(111)", "note": "For this halide the functionals may err downhill. rev-vdW-DF2's enthalpy of NiCl2(g) → Ni(s) + Cl2(g) at 25 °C is 0.29 eV, 63% under CCSD(T)'s 0.78 (which uses the metal's measured sublimation), and optB88-vdW's is near it. So their growth, above all by the precursor alone, may be false or begin too cold. Any metal from the precursor by itself grows at this compound face's rates, though it would soon cover the face, so such growth may be false. In rev-vdW-DF2 NiCl2's dose is over 10,000 times its vapour pressure at 50 to 275 °C, so it would probably just condense there. The model doesn't let it, so any growth there may be false. Near or below the simulated amounts of Ni* and Cl*, DFT's layers rebuild the face or react, so their saturation is unsure, and a real face may go on reacting.", "r²SCAN+rVV10": 923.0, "RPBE": 898.0}, {"member": "δ-Ni₂Si(100)", "note": "For this halide the functionals may err downhill. rev-vdW-DF2's enthalpy of NiCl2(g) → Ni(s) + Cl2(g) at 25 °C is 0.29 eV, 63% under CCSD(T)'s 0.78 (which uses the metal's measured sublimation), and optB88-vdW's is near it. So their growth, above all by the precursor alone, may be false or begin too cold. Any metal from the precursor by itself grows at this compound face's rates, though it would soon cover the face, so such growth may be false. In rev-vdW-DF2 NiCl2's dose is over 10,000 times its vapour pressure at 50 to 275 °C, so it would probably just condense there. The model doesn't let it, so any growth there may be false.", "rev-vdW-DF2": 448.0, "r²SCAN+rVV10": 923.0, "optB88-vdW": 498.0, "RPBE": 898.0}]}, {"quantity": "the width of the film's window of self-limited growth up to 400 °C, in K (25 for each temperature in it)", "methods_and_checks": ["Our own mean-field simulations of thermal ALD on one face of the film, every 25 °C from 50 to 650 °C, with rate constants from plane-wave DFT: rev-vdW-DF2's structures and vibrations, and each functional's single points. The model has only the film's own surface and buries free carbon only where a quantity says so, so it can miss the decomposition that ends a real window. It assumes that by-products never return, so that an uphill cycle can run, that a dose of Si or B limits itself, and that just one layer of a compound film can react in a cycle, and mixes freely. It also assumes that H and a co-reactant's own species don't crowd the precursor's, though in DFT's layers they do. Many windows rest on that, so a note gives rev-vdW-DF2's value with shared crowding where it differs. Each cycle has its own list of steps, whose choice can change a carbon-bearing precursor's growth hundreds of times, and decide whether there is any. A full layer can jam, since a step's products need their whole size in it, which can give a false lack of growth. Growth can be very sensitive to those sizes: making one residue 7% smaller cut one cycle's a hundredfold, and giving fragments that differ only in H their own sizes, in place of one, moved some onsets by over 200 K, in several functionals alike. Growth counts as the film's where it's near its composition, the precursor doesn't go on depositing with its residues, and no one foreign solid stays favoured, with over one atom a nm² of its foreign elements on the face, through all the doses (in unlimited growth, the precursor's) of the last cycle, or of most of the last ones where they swing. One usually is after some dose, so a real film may be impure. Growth doesn't count as self-limited where a longer dose of the precursor, or of a co-reactant with Al or Zn, was found to raise the deposit steeply, to several layers. All four functionals put every checked deposition from a halide, a carbonyl or RuO4 too far uphill, by about half of its enthalpy's mean size, so a lack of growth, or etching, may be false even where they agree. This model missed our pass mark against published processes (70% of each outcome right, and temperatures within 50 K, better than guessing their median and 75% in order). So did an earlier version, whose cases guided its changes. It ran at its own doses, on flat faces, and is fitted to no case, but wasn't built blind to any. Growth counted, self-limited or not, at any temperature that the paper tried, unless one foreign solid stayed favoured. The figures are rev-vdW-DF2's. Its new cases are too few for a pass. Of 6 processes that grew the metal, it grew it in 3, but all of those are just old cases with one more dose. In 6 that grew an oxide or a nitride, it grew no metal, but nothing else either. For 7 precursors, its temperatures of decomposition were a mean 219 K from the published ones (42% of the absolute temperature; +162 K with its sign), or 120 K (23%; +40 K) if their carbon can become graphite, against 85 K for guessing their median. Many of the published ones are only upper bounds, and one is disputed. On the old cases, which are no test of the changes, it grew the metal in 19 of the 24 that did (RPBE in 4, and rev-vdW-DF2 in 2 if every adsorbate crowds every other), and wrongly in 3 of the 11 that didn't. It was off by 78 K (16%; +58 K) in 18 lowest reported temperatures of growth, against 47 K for guessing, and by 267 K (50%; +255 K) in 8 of decomposition, or 126 K (24%; +37 K) with graphite, against 86 K. Temperatures outside 50 to 650 °C count as those ends, and without graphite 9 of the 15 precursors didn't decompose below 650 °C. Most of the processes that grew the metal burn the ligands of Ru, Rh or Ir, and none confirms the model's growth from a chloride, or of a silicide or an aluminide. The model also missed our pass mark on published processes for Co, Cu, Ni, Pt, W and four nitrides, with no silicide or aluminide among them. They were listed beforehand, but the model was then changed after runs on closely related cycles, and a few weren't calculated. In rev-vdW-DF2 it grew the metal in 13 of 15 that did (7 if every adsorbate crowds every other, and 4 in RPBE), though two of those were only a Cu precursor's own decomposition. The count stayed at 13 until more of nitrogen's steps were added, which made it 14, but that came after these results had been seen, so the gain is no test. It grew the metal in just 2 of 12 more that had been set aside as poorer tests. It grew a conducting nitride in 2 of 10 that did, and only from 450 °C. Of 28 that gave an oxide, another nitride or nothing, it wrongly grew the conductor in 11 (4 with that crowding), and nothing in 14. With O₂ or O₃ as the only co-reactant, all 12 processes of Co, Cu, Ni and W really gave oxides, but it gave the metal in 7. It was off by a mean 122 K (23% of the absolute temperature; +89 K with its sign) in 11 lowest reported temperatures of growth, most of all on the nitrides, against 79 K for guessing their median. In 11 temperatures of decomposition, many only bounds and none on Cu or Ni, it was off by 264 K (51%; +264 K), or 135 K (26%; +84 K) with graphite, against 66 K. Those figures count as 650 °C the 2 that didn't grow below that, and the 7 that didn't decompose (1 with graphite)."], "members": [{"member": "NiSi(010)", "note": "At 175 and 275 °C in RPBE the deposit's ratio of Si to Ni is over an eighth off 1, so some or all of it is another silicide or the metal, though it counts as NiSi. For this halide the functionals may err downhill. rev-vdW-DF2's enthalpy of NiCl2(g) → Ni(s) + Cl2(g) at 25 °C is 0.29 eV, 63% under CCSD(T)'s 0.78 (which uses the metal's measured sublimation), and optB88-vdW's is near it. So their growth, above all by the precursor alone, may be false or begin too cold. Any metal from the precursor by itself grows at this compound face's rates, though it would soon cover the face, so such growth may be false. In rev-vdW-DF2 NiCl2's dose is over 10,000 times its vapour pressure at 50 to 275 °C, so it would probably just condense there. The model doesn't let it, so any growth there may be false. In rev-vdW-DF2 at 50 to 400 °C a dose converts or removes nearly all of the main solid in the one layer within reach, so with a deeper reach it might go on. Near or below the simulated amounts of Ni*, DFT's layers rebuild the face or react, so their saturation is unsure, and a real face may go on reacting.", "rev-vdW-DF2": 0.0, "r²SCAN+rVV10": 0.0, "optB88-vdW": 0.0, "RPBE": 125.0}, {"member": "NiSi(111)", "note": "With shared crowding, 0 K. At 275 °C rev-vdW-DF2 favours solid NiCl2 after NiCl2, by 0.15 eV an atom. The model keeps such atoms on top, for another dose to remove, so a real film may be less pure, or that solid. At 375 to 550 °C in rev-vdW-DF2; 325 and 400 °C in r²SCAN+rVV10; 275 and 375 to 475 °C in optB88-vdW the deposit's ratio of Si to Ni is over an eighth off 1, so some or all of it is another silicide or the metal, though it counts as NiSi. For this halide the functionals may err downhill. rev-vdW-DF2's enthalpy of NiCl2(g) → Ni(s) + Cl2(g) at 25 °C is 0.29 eV, 63% under CCSD(T)'s 0.78 (which uses the metal's measured sublimation), and optB88-vdW's is near it. So their growth, above all by the precursor alone, may be false or begin too cold. Any metal from the precursor by itself grows at this compound face's rates, though it would soon cover the face, so such growth may be false. In rev-vdW-DF2 NiCl2's dose is over 10,000 times its vapour pressure at 50 to 275 °C, so it would probably just condense there. The model doesn't let it, so any growth there may be false. Growth counts as self-limited at 250 to 275 °C in rev-vdW-DF2, though it's unlimited at a lower temperature. Only thresholds tell the two apart, so it may still rise in step with the dose. In rev-vdW-DF2 at 250 to 400 °C a dose converts or removes nearly all of the main solid in the one layer within reach, so with a deeper reach it might go on.", "RPBE": 0.0}, {"member": "NiSi₂(111)", "note": "With shared crowding, 0 K. At 300 °C rev-vdW-DF2 favours solid NiCl2 after NiCl2, by 0.07 eV an atom. The model keeps such atoms on top, for another dose to remove, so a real film may be less pure, or that solid. For this halide the functionals may err downhill. rev-vdW-DF2's enthalpy of NiCl2(g) → Ni(s) + Cl2(g) at 25 °C is 0.29 eV, 63% under CCSD(T)'s 0.78 (which uses the metal's measured sublimation), and optB88-vdW's is near it. So their growth, above all by the precursor alone, may be false or begin too cold. Any metal from the precursor by itself grows at this compound face's rates, though it would soon cover the face, so such growth may be false. In rev-vdW-DF2 NiCl2's dose is over 10,000 times its vapour pressure at 50 to 275 °C, so it would probably just condense there. The model doesn't let it, so any growth there may be false. In rev-vdW-DF2 at 200 to 400 °C a dose converts or removes nearly all of the main solid in the one layer within reach, so with a deeper reach it might go on. Near or below the simulated amounts of Ni* and Cl*, DFT's layers rebuild the face or react, so their saturation is unsure, and a real face may go on reacting.", "optB88-vdW": 75.0, "RPBE": 0.0}, {"member": "δ-Ni₂Si(100)", "note": "With shared crowding, 125 K. For this halide the functionals may err downhill. rev-vdW-DF2's enthalpy of NiCl2(g) → Ni(s) + Cl2(g) at 25 °C is 0.29 eV, 63% under CCSD(T)'s 0.78 (which uses the metal's measured sublimation), and optB88-vdW's is near it. So their growth, above all by the precursor alone, may be false or begin too cold. Any metal from the precursor by itself grows at this compound face's rates, though it would soon cover the face, so such growth may be false. In rev-vdW-DF2 NiCl2's dose is over 10,000 times its vapour pressure at 50 to 275 °C, so it would probably just condense there. The model doesn't let it, so any growth there may be false. Growth counts as self-limited at 450 to 650 °C in RPBE, though it's unlimited at a lower temperature. Only thresholds tell the two apart, so it may still rise in step with the dose. In rev-vdW-DF2 at 50 to 400 °C a dose converts or removes nearly all of the main solid in the one layer within reach, so with a deeper reach it might go on. Near or below the simulated amounts of Si*, DFT's layers rebuild the face or react, so their saturation is unsure, and a real face may go on reacting.", "rev-vdW-DF2": 0.0, "r²SCAN+rVV10": 0.0, "optB88-vdW": 0.0, "RPBE": 0.0}]}]}